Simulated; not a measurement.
{"reaction": "MoF6 + CH3SH → Mo(CH3S)F5 + HF", "what": "Protolysis in the gas: the CH3S of CH3SH takes the place of F on Mo, and that leaves with its H.", "about": "One reaction of two uncharged molecules in the gas. The first is a precursor for atomic layer or chemical vapour deposition, a fragment of one or the product of its earlier exchanges, and the other a co-reactant, etchant, by-product or radical that it may meet. Such reactions run where doses overlap, and are only analogues of those on a surface. The reaction was listed by rule, so the same pair may react faster in another way, and its molecules may never have been made. Each is taken as a monomer, though some, such as BH3 and many of Al's, dimerise. Formulas show which atoms are joined, and no multiple bonds.", "method": {"program": "PySCF 2.15.1, in Gaussian basis sets with density fitting. Elements beyond Kr have scalar-relativistic core potentials, and lighter ones no relativity.", "search": "The learned potential OrbMol-v2 searched each molecule's shapes, conformers and spins. It sought the path from random guesses with the bonds half made, and by drawing the free molecules together, and followed each saddle down on both sides. Isomers of one complex are taken to interconvert freely.", "structures": "The lowest few forms of each molecule and the lowest path's saddles were relaxed in ωB97X-D3(BJ), in def2-TZVP with def2-SVP on C and H. So were that path's intermediates, and the reactants' complex and the deepest one where the potential binds them by over 34 kJ/mol, in one whole spin. That functional also gave the harmonic vibrations (by finite differences), the dipoles, the Mayer bond orders and the Hirshfeld charges, whose free atoms are spherical, spin-restricted Hartree–Fock ones.", "energies": "Single points on those structures in def2-TZVPD, with no counterpoise correction. ωB97M-V is the main method, and each molecule has the spin that is lowest in it. Open shells are unrestricted, and so is a singlet saddle, pair's complex or molecule with a partly filled d shell, where ωB97X-D3(BJ) finds that lower. Those states were tested for stability only in that functional, from which the others start. The d⁰ molecules of Cr, Ru and Os were tested too, unless a doubt says otherwise, but are taken as open shells only where all four functionals prefer that by 8 kJ/mol or more, since exact exchange favours it. Other singlet molecules are restricted and untested. r²SCAN has no exact exchange, and usually puts barriers too low. Spin–orbit coupling is left out, but for the levels of free O, OH and halogen atoms, which are from separate first-order PBE0 runs in our DFT code.", "CCSD(T)": "On restricted Hartree–Fock orbitals with a frozen core, in def2-TZVPP, plus MP2's change on going to def2-QZVPP. It isn't extrapolated to a complete basis. Transition metals' outer s and p shells, and the d shells of Ga to Br and In to I, are correlated in these valence bases with no counterpoise correction, which overbinds their saddles and complexes (by up to 26 kJ/mol, or 39%, in a few tests in MP2).", "thermal_terms": "Ideal gases at 1 bar, of rigid rotors with unscaled harmonic vibrations, each in one conformer. The entropy of modes under about 100 cm⁻¹ is damped by Grimme's formula. All the methods share these terms.", "rates": "Transition-state theory from the free reactants over each saddle, with Eckart's tunnelling. That is in series with their meeting, as hard spheres 5 Å across, and with the products' parting, by detailed balance with such a meeting (or for a single product, with its falling apart at kT/h). They're forward rates, in the limit of high pressure, with any complex in a steady state. An error of 10 kJ/mol changes one eightfold at 300 °C. The shared entropies' error can be tenfold too, and isn't in the spread."}, "known_errors": ["Against measurements on small molecules, ωB97M-V missed three of our five marks. Its reaction enthalpies are off by 7 kJ/mol on average (8%) in 27 cases with no transition metal, which passed, and by 20 (24%) in 14 with one, which missed. Its 16 rates of abstraction are off threefold on average, which passed. Its 12 other rates are off twentyfold, and their changes between like cases by 106%, which missed. The worst are its only two of transition metals: Ti(NMe2)4 with NH3 is ten million times too slow, for no known reason, and Fe(CO)4 with H2, which changes spin, 20,000 times too fast. Its 20 activation energies are off by 7 kJ/mol (42%), which missed. In that order CCSD(T), which lacks that Ti case, is off by 6%, 16%, elevenfold, eightfold and 21%. Four more cases have no calculated rate. Nearly all the rates are of silanes and germanes, and none is of Mo, W, Ru, Rh or Ir, nor of an exchange between centres, a silylation, an addition to an oxo or a transfer of O.", "In 47 random cases with a rate, most of them small, a separate search from other random starts gave one over ten times higher in 1 (2%), by 300,000 times, and over ten times lower in 2.", "DFT refines only the potential's lowest saddle for a stage, unless that fails. "], "molecules": {"MoF6": {"spin": "singlet", "reacting_bonds": ["Mo–F 1.82 Å, order 0.97"], "charges_e": ["Mo +1.15"], "dipole_D": 0.0, "symmetry_number": 24}, "CH3SH": {"spin": "singlet", "reacting_bonds": ["H–S 1.34 Å, order 0.98"], "dipole_D": 1.59, "symmetry_number": 1}, "Mo(CH3S)F5": {"spin": "singlet", "reacting_bonds": ["Mo–S 2.29 Å, order 1.40"], "charges_e": ["Mo +0.99"], "dipole_D": 4.05, "symmetry_number": 1}, "HF": {"spin": "singlet", "reacting_bonds": ["H–F 0.93 Å, order 0.97"], "dipole_D": 1.9, "symmetry_number": 1}}, "reaction_enthalpy_at_298_K_kJ_mol": {"ωB97M-V": 37.1, "PW6B95-D3(BJ)": 16.8, "PBE0-D3(BJ)": 19.4, "r²SCAN-D4": 31.8, "CCSD(T)": 12.5, "range": "24.6 kJ/mol, 105% of their mean size", "signs": "agree"}, "of_which_zero_point_kJ_mol": 0.6, "reaction_entropy_at_298_K_J_mol_K": -7.2, "ωB97M-V_reaction_free_energy_at_1_bar_kJ_mol": {"100 °C": 40.1, "200 °C": 40.9, "300 °C": 41.6, "400 °C": 42.2}, "paths": [{"whole_spin": "singlet", "tries": 192, "path": "The lowest found. A lower one may exist.", "stages": [{"saddle_between": "the reactants' complex and the products' complex, by descents in DFT", "imaginary_mode_cm-1": "777i", "enthalpy_over_the_free_reactants_at_298_K_kJ_mol": {"ωB97M-V": 63.3, "PW6B95-D3(BJ)": 52.9, "PBE0-D3(BJ)": 51.4, "r²SCAN-D4": 46.3, "CCSD(T)": 60.2, "range": "17.0 kJ/mol, 31% of their mean size", "signs": "agree"}, "of_which_zero_point_kJ_mol": 0.7, "entropy_at_298_K_J_mol_K": -165.6, "parting": ["Mo–F 2.15 Å, order 0.50", "H–S 1.57 Å, order 0.55"], "forming": ["Mo–S 2.52 Å, order 0.90", "H–F 1.19 Å, order 0.39"], "charge_on_the_first_reactants_atoms_e": -0.19, "structure_Å": "Mo 0.00 0.00 0.00; F -1.45 1.09 -0.19; F -1.27 -1.28 0.36; F -0.81 -0.39 -1.95; F 1.20 0.80 -1.12; F 0.49 1.34 1.15; F 0.87 -0.92 1.35; C 0.46 -3.38 -0.50; H 0.65 -3.37 0.58; H -0.62 -3.44 -0.69; H 0.98 -4.23 -0.95; S 1.15 -1.88 -1.22; H -0.02 -1.27 -2.05"}]}], "rates": {"°C": [100, 200, 300, 400], "log10_rate_constant_cm3_per_molecule_and_s": {"ωB97M-V": [-23.7, -21.7, -20.4, -19.4], "PW6B95-D3(BJ)": [-22.3, -20.6, -19.4, -18.6], "PBE0-D3(BJ)": [-22.1, -20.4, -19.3, -18.5], "r²SCAN-D4": [-21.4, -19.9, -18.8, -18.1], "CCSD(T)": [-23.3, -21.4, -20.1, -19.2], "range": [2.3, 1.8, 1.6, 1.3]}, "ωB97M-V_log10_chance_per_collision": [-14.3, -12.3, -11.0, -10.1], "ωB97M-V_limited_at_300_°C_by": "a saddle", "ωB97M-V_tunnelling_factor_at_the_highest_saddle": [1.5, 1.3, 1.2, 1.1]}, "run_times": ["search over shapes, conformers and spins, with the learned potential OrbMol-v2, 4 runs (2 to 11 atoms): 12 to 35 s each on 4 vCPUs (AMD EPYC, Intel Xeon).", "ωB97X-D3(BJ) relaxations and vibrations, and single points in four functionals, in PySCF, 2 runs (7 to 11 atoms): 222 to 2,025 s each on 8 vCPUs (Intel Xeon).", "ωB97X-D3(BJ) relaxations and vibrations, and single points in four functionals, in PySCF, 2 runs (2 to 6 atoms): 10 to 39 s each on 4 vCPUs (AMD EPYC).", "search for a reaction's path, with the learned potential OrbMol-v2, 2 runs (13 atoms): 412 to 675 s each on 16 vCPUs (AMD EPYC, Intel Xeon).", "ωB97X-D3(BJ) saddle search and vibrations, and single points in four functionals, in PySCF (13 atoms): 2,058 s on 16 vCPUs (AMD EPYC).", "CCSD(T) in a triple-zeta basis, and MP2 in that and a quadruple-zeta one, in PySCF (13 atoms): 8,411 s on 32 vCPUs (AMD EPYC).", "CCSD(T) in a triple-zeta basis, and MP2 in that and a quadruple-zeta one, in PySCF, 2 runs (7 to 11 atoms): 585 to 1,709 s each on 16 vCPUs (AMD EPYC).", "CCSD(T) in a triple-zeta basis, and MP2 in that and a quadruple-zeta one, in PySCF, 2 runs (2 to 6 atoms): 4 to 28 s each on 4 vCPUs (AMD EPYC)."]}